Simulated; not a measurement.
{"formula": "Fr4USe5", "space_group": "I4", "property": "orbital make-up of the electronic states", "method": {"name": "r²SCAN+rVV10, with Löwdin's projections of the states", "program": "our DFT code", "known_error": "In our tests on 61 crystals, our DFT code and VASP agreed within 0.05 eV on a centre and 1 point on a share nine times in ten, but another choice of orbitals often changes a share by 10 to 60% of itself, and typically moves a centre by 0.1 eV, or by 0.3 for an early metal's d and 0.7 for a metal's p."}, "notes": ["Our DFT code projects the states on free atoms' orbitals, made orthogonal by Löwdin's method, and our own script averages over energy, so counts and shares are approximate.", "A shell's centre is the mean energy of the middle 80% of its filled states, over all its element's atoms, and its marks are the means around their 10% and 90% points. Its count includes its share of the bonds, so a formally empty shell has one too.", "Energies are from the valence-band top, and states are counted down to −12 eV, or −17 for U 6d and Se 4p. A shell may have gaps between its marks, so its centre is a mean and needn't be a level. Weight in a distant band can pull a mark far out, and the centre too.", "In reality the 5f states of U are much changed by spin–orbit coupling and by correlation, which are left out, so their figures are only a rough guide.", "The shares of the highest filled and the lowest empty state are means over any states that are degenerate with them. Those within 0.3 eV can differ, since a flatter band nearby can outweigh that state.", "The rest of the states lies in shells that aren't named, such as most elements' outer s, or in no orbital, as between the atoms. Most metals' empty p shells aren't projected on, so their neighbours' counts and shares take in part of that weight.", "The d shell of U is wide enough to take in part of the neighbours' states, so its weight in the filled states can be too high.", "These states are calculated without spin–orbit coupling, which would split Se 4p.", "The remaining notes are on the crystal's structure and ground state.", "Nearly all the compounds of Fr from which the hull is built are copies of like elements' compounds, so a missing competing phase is likelier than usual.", "With spin–orbit coupling a gap in r²SCAN+rVV10 is usually too narrow, so it needn't be nearer the real one than the gap without."], "caution": "The crystal's structure or ground state is in some doubt; see the notes after the results.", "values": {"filled_shells": {"U 6d": {"electrons_per_atom": 2.9, "centre_eV": null, "lower_mark_eV": null, "upper_mark_eV": -1.6}, "U 5f": {"electrons_per_atom": 2.8, "centre_eV": -0.99, "lower_mark_eV": -1.6, "upper_mark_eV": -0.7}, "Se 4p": {"electrons_per_atom": 4.7, "centre_eV": -1.35, "lower_mark_eV": -2.4, "upper_mark_eV": -0.5}}, "shares_within_0.3_eV_of_the_valence_band_top_percent": {"Se 4p": 95, "U 5f": 1, "the rest": 4}, "shares_within_0.3_eV_of_the_conduction_band_bottom_percent": {"U 5f": 86, "Se 4p": 10, "U 6d": 1, "the rest": 2}, "shares_of_the_highest_filled_state_percent": {"Se 4p": 97, "the rest": 3}, "shares_of_the_lowest_empty_state_percent": {"U 5f": 99, "the rest": 1}}, "structure": {"cell": {"a": 10.83, "c": 7.027}, "sites": [["Fr", "8c", 0.075, 0.3142, 0], ["U", "2a", 0, 0, 0.4676], ["Se", "2a", 0, 0, 0.0941], ["Se", "8c", 0.0908, 0.2259, 0.5034]], "relaxed_in": "r²SCAN+rVV10", "starting_structure": "a guess, made by putting other elements into another crystal's structure, with its cell estimated from like compounds, by learned potentials and a fit to DFT's volumes"}, "ground_state": {"method": "r²SCAN+rVV10", "program": "our DFT code", "energy_above_hull_meV_per_atom": 34, "magnetic_order": "none"}, "notes_on_the_results": {"notes": ["Part of U 6d lies far down, among the s bands, which pull its lower mark down to −11.7 eV, and can pull its centre too, which comes out at −3.34 eV, so neither is given as a value.", "The remaining notes are on the crystal's structure and ground state.", "At its size, the gap in r²SCAN+rVV10 is typically 20 to 40% too narrow, by our tests, and can be under half the real one."]}, "run_times": {"this_property": ["Our DFT code, r²SCAN+rVV10 single point with density of states (10 atoms, 5×5×5 k-mesh, 10×10×10 k-mesh for the density of states): 61 s on 16 vCPUs (AMD EPYC)."]}}